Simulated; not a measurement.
{"series": "Clusters of 2 atoms on Mo(110)", "what_changes": "the metal", "about": "These values are gathered from the members' own records, and the series may have further members that aren't given here. A pair of members is compared in the methods that have both. The methods disagree on it if two put it in opposite orders, each by more than any stated margin, and it's otherwise too close to tell if one is within that margin. Signs are counted likewise. A percentage is null where the mean size is within the margin. Agreement between methods doesn't show that they're right.", "quantities": [{"quantity": "binding per atom, against lone adatoms, in eV", "methods_and_checks": ["Slab DFT in our DFT code, on the lowest flat and heaped clusters that a search with learned potentials and DFT found. Each semilocal method relaxed those, and any hybrid's or VASP's values are single points. A positive binding is a gain. One that breaks or much stretches a bond of the slab counts as reacted, and is used only where no other was found, or where most clusters react. A cluster is heaped if an atom sits on top of others, or stands over 1.2 Å above one and clearly further from the slab, so an upright one counts. Any other is called flat, and can be tilted, puckered or even three-dimensional. Either may be a saddle. This method missed our own marks against measurements. In r²SCAN+rVV10, dimers' binding on metals had a median error of 47% (0.09 eV; always guessing the measured median gives 34%), too strong in 6 of 14, with the right sign in 10 of 11 changes over 0.1 eV. Lone atoms' binding, nearly all on metals, had a median error of 26% (0.53 eV; always guessing the measured median gives 15%), too strong in 21 of 26, with the right sign in 48 of 62 changes over 0.1 eV. Whether the flat cluster of six is the lower gave the observed wetting in 50 of 59 pairs, and wrongly said 'wets' in 9 and 'does not wet' in 0, while guessing that metals alone are wetted gets 50. No nitride, silica or passivated face was among these. The search can miss a form's lowest cluster, and the slab, its mesh or a sheet's cell can be too small. A search of twice the effort from another seed, on 25 random pairs whose surface mostly stays intact, ended over 0.1 eV lower for 8 of 129 structures and as much higher for 1 (by at most 1.2 eV, or 11% of that one's binding against free atoms). It found 6 forms that the first hadn't, and missed 3. With a denser mesh (and a metal one layer thicker) or a wider sheet, the binding per atom of 12 clusters of four against free atoms moved by at most 0.09 eV (2%). Heaped less flat moved by at most 0.11 eV (10% of its mean size), but for one case whose new search missed the lowest heap, by 2.0 eV."], "members": [{"member": "Ag", "r²SCAN+rVV10": 0.06, "RPBE": 0.02, "PBEsol": 0.07}, {"member": "Al", "r²SCAN+rVV10": 0.18, "RPBE": 0.16, "PBEsol": 0.17}, {"member": "Au", "r²SCAN+rVV10": 0.03, "RPBE": -0.01, "PBEsol": 0.04}, {"member": "Bi", "r²SCAN+rVV10": -0.07, "RPBE": -0.07, "PBEsol": -0.04}, {"member": "Co", "r²SCAN+rVV10": 0.13, "RPBE": 0.08}, {"member": "Cu", "r²SCAN+rVV10": 0.14, "RPBE": 0.08, "PBEsol": 0.14}, {"member": "Fe", "r²SCAN+rVV10": 0.14, "RPBE": 0.12}, {"member": "In", "r²SCAN+rVV10": 0.13, "RPBE": 0.07, "PBEsol": 0.12}, {"member": "Ir", "r²SCAN+rVV10": 0.03, "RPBE": -0.02, "PBEsol": 0.06}, {"member": "Mg", "r²SCAN+rVV10": 0.04, "RPBE": 0.05, "PBEsol": 0.04}, {"member": "Mn", "r²SCAN+rVV10": 0.09, "RPBE": 0.11, "PBEsol": 0.19}, {"member": "Mo", "r²SCAN+rVV10": 0.19, "RPBE": 0.18, "PBEsol": 0.23}, {"member": "Nb", "note": "Its own record lists doubts.", "r²SCAN+rVV10": 0.26, "RPBE": 0.26, "PBEsol": 0.31}, {"member": "Ni", "r²SCAN+rVV10": 0.14, "RPBE": 0.1}, {"member": "Pd", "note": "Its own record lists doubts.", "r²SCAN+rVV10": 0.06, "RPBE": 0.02, "PBEsol": 0.07}, {"member": "Pt", "note": "Its own record lists doubts.", "r²SCAN+rVV10": 0.03, "RPBE": -0.02, "PBEsol": 0.06}, {"member": "Re", "r²SCAN+rVV10": 0.06, "RPBE": 0.03, "PBEsol": 0.08}, {"member": "Rh", "r²SCAN+rVV10": 0.03, "RPBE": 0.0, "PBEsol": 0.06}, {"member": "Ru", "r²SCAN+rVV10": -0.01, "RPBE": -0.04, "PBEsol": 0.02}, {"member": "Sb", "r²SCAN+rVV10": -0.12, "RPBE": -0.11, "PBEsol": -0.08}, {"member": "Sn", "note": "Its own record lists doubts.", "r²SCAN+rVV10": 0.1, "RPBE": 0.08, "PBEsol": 0.11}, {"member": "Ta", "r²SCAN+rVV10": 0.29, "RPBE": 0.27, "PBEsol": 0.32}, {"member": "Ti", "r²SCAN+rVV10": 0.07, "RPBE": 0.14, "PBEsol": 0.2}, {"member": "W", "r²SCAN+rVV10": 0.25, "RPBE": 0.23, "PBEsol": 0.28}, {"member": "Zn", "r²SCAN+rVV10": 0.11, "RPBE": 0.04, "PBEsol": 0.1}], "agreement": {"margin": 0.04, "RPBE against r²SCAN+rVV10": {"on_each_member's_sign": {"agree": 15, "disagree": 0, "too_close_to_tell": 10}, "on_each_pair's_order": {"agree": 197, "disagree": 3, "too_close_to_tell": 100}, "mean_difference": -0.0236, "mean_absolute_difference_as_percent_of_the_mean_size": 29.3, "mean_absolute_difference_in_changes_between_members_as_percent_of_their_mean_size": 30.6}, "PBEsol against r²SCAN+rVV10": {"on_each_member's_sign": {"agree": 15, "disagree": 0, "too_close_to_tell": 7}, "on_each_pair's_order": {"agree": 152, "disagree": 3, "too_close_to_tell": 76}, "mean_difference": 0.0273, "mean_absolute_difference_as_percent_of_the_mean_size": 28.1, "mean_absolute_difference_in_changes_between_members_as_percent_of_their_mean_size": 29.5}}}, {"quantity": "energy per atom over the bulk metal, in eV", "methods_and_checks": ["Slab DFT in our DFT code, on the lowest flat and heaped clusters that a search with learned potentials and DFT found. Each semilocal method relaxed those, and any hybrid's or VASP's values are single points. A positive binding is a gain. One that breaks or much stretches a bond of the slab counts as reacted, and is used only where no other was found, or where most clusters react. A cluster is heaped if an atom sits on top of others, or stands over 1.2 Å above one and clearly further from the slab, so an upright one counts. Any other is called flat, and can be tilted, puckered or even three-dimensional. Either may be a saddle. This method missed our own marks against measurements. In r²SCAN+rVV10, dimers' binding on metals had a median error of 47% (0.09 eV; always guessing the measured median gives 34%), too strong in 6 of 14, with the right sign in 10 of 11 changes over 0.1 eV. Lone atoms' binding, nearly all on metals, had a median error of 26% (0.53 eV; always guessing the measured median gives 15%), too strong in 21 of 26, with the right sign in 48 of 62 changes over 0.1 eV. Whether the flat cluster of six is the lower gave the observed wetting in 50 of 59 pairs, and wrongly said 'wets' in 9 and 'does not wet' in 0, while guessing that metals alone are wetted gets 50. No nitride, silica or passivated face was among these. The search can miss a form's lowest cluster, and the slab, its mesh or a sheet's cell can be too small. A search of twice the effort from another seed, on 25 random pairs whose surface mostly stays intact, ended over 0.1 eV lower for 8 of 129 structures and as much higher for 1 (by at most 1.2 eV, or 11% of that one's binding against free atoms). It found 6 forms that the first hadn't, and missed 3. With a denser mesh (and a metal one layer thicker) or a wider sheet, the binding per atom of 12 clusters of four against free atoms moved by at most 0.09 eV (2%). Heaped less flat moved by at most 0.11 eV (10% of its mean size), but for one case whose new search missed the lowest heap, by 2.0 eV."], "members": [{"member": "Ag", "r²SCAN+rVV10": 0.04, "RPBE": -0.26, "PBEsol": -0.02}, {"member": "Al", "r²SCAN+rVV10": -0.65, "RPBE": -0.54, "PBEsol": -0.58}, {"member": "Au", "r²SCAN+rVV10": -0.36, "RPBE": -0.68, "PBEsol": -0.38}, {"member": "Co", "r²SCAN+rVV10": 0.53, "RPBE": 0.32}, {"member": "Cu", "r²SCAN+rVV10": 0.25, "RPBE": 0.01, "PBEsol": 0.2}, {"member": "Fe", "r²SCAN+rVV10": 0.52, "RPBE": 0.38}, {"member": "Ir", "r²SCAN+rVV10": 0.13, "RPBE": -0.14, "PBEsol": 0.18}, {"member": "Mg", "r²SCAN+rVV10": -0.54, "RPBE": -0.41, "PBEsol": -0.54}, {"member": "Mo", "r²SCAN+rVV10": 0.94, "RPBE": 0.76, "PBEsol": 0.96}, {"member": "Nb", "note": "Its own record lists doubts.", "r²SCAN+rVV10": 0.49, "RPBE": 0.43, "PBEsol": 0.55}, {"member": "Ni", "r²SCAN+rVV10": 0.22, "RPBE": -0.06}, {"member": "Pd", "note": "Its own record lists doubts.", "r²SCAN+rVV10": -0.43, "RPBE": -0.69, "PBEsol": -0.44}, {"member": "Pt", "note": "Its own record lists doubts.", "r²SCAN+rVV10": -0.59, "RPBE": -0.85, "PBEsol": -0.54}, {"member": "Re", "r²SCAN+rVV10": 1.39, "RPBE": 1.15, "PBEsol": 1.41}, {"member": "Rh", "r²SCAN+rVV10": -0.23, "RPBE": -0.46, "PBEsol": -0.17}, {"member": "Ru", "r²SCAN+rVV10": 0.48, "RPBE": 0.24, "PBEsol": 0.55}, {"member": "Ta", "r²SCAN+rVV10": 0.94, "RPBE": 0.8, "PBEsol": 0.9}, {"member": "Ti", "r²SCAN+rVV10": -0.03, "RPBE": 0.0, "PBEsol": -0.02}, {"member": "W", "r²SCAN+rVV10": 1.61, "RPBE": 1.34, "PBEsol": 1.52}, {"member": "Zn", "r²SCAN+rVV10": -0.33, "RPBE": -0.44, "PBEsol": -0.34}], "agreement": {"margin": 0.04, "RPBE against r²SCAN+rVV10": {"on_each_member's_sign": {"agree": 15, "disagree": 2, "too_close_to_tell": 3}, "on_each_pair's_order": {"agree": 169, "disagree": 9, "too_close_to_tell": 12}, "mean_difference": -0.174, "mean_absolute_difference_as_percent_of_the_mean_size": 37.6, "mean_absolute_difference_in_changes_between_members_as_percent_of_their_mean_size": 19.0}, "PBEsol against r²SCAN+rVV10": {"on_each_member's_sign": {"agree": 15, "disagree": 0, "too_close_to_tell": 2}, "on_each_pair's_order": {"agree": 128, "disagree": 0, "too_close_to_tell": 8}, "mean_difference": 0.00765, "mean_absolute_difference_as_percent_of_the_mean_size": 7.3, "mean_absolute_difference_in_changes_between_members_as_percent_of_their_mean_size": 7.1}}}, {"quantity": "heaped less flat, for the whole cluster (positive if flat is lower), in eV", "methods_and_checks": ["Slab DFT in our DFT code, on the lowest flat and heaped clusters that a search with learned potentials and DFT found. Each semilocal method relaxed those, and any hybrid's or VASP's values are single points. A positive binding is a gain. One that breaks or much stretches a bond of the slab counts as reacted, and is used only where no other was found, or where most clusters react. A cluster is heaped if an atom sits on top of others, or stands over 1.2 Å above one and clearly further from the slab, so an upright one counts. Any other is called flat, and can be tilted, puckered or even three-dimensional. Either may be a saddle. This method missed our own marks against measurements. In r²SCAN+rVV10, dimers' binding on metals had a median error of 47% (0.09 eV; always guessing the measured median gives 34%), too strong in 6 of 14, with the right sign in 10 of 11 changes over 0.1 eV. Lone atoms' binding, nearly all on metals, had a median error of 26% (0.53 eV; always guessing the measured median gives 15%), too strong in 21 of 26, with the right sign in 48 of 62 changes over 0.1 eV. Whether the flat cluster of six is the lower gave the observed wetting in 50 of 59 pairs, and wrongly said 'wets' in 9 and 'does not wet' in 0, while guessing that metals alone are wetted gets 50. No nitride, silica or passivated face was among these. The search can miss a form's lowest cluster, and the slab, its mesh or a sheet's cell can be too small. A search of twice the effort from another seed, on 25 random pairs whose surface mostly stays intact, ended over 0.1 eV lower for 8 of 129 structures and as much higher for 1 (by at most 1.2 eV, or 11% of that one's binding against free atoms). It found 6 forms that the first hadn't, and missed 3. With a denser mesh (and a metal one layer thicker) or a wider sheet, the binding per atom of 12 clusters of four against free atoms moved by at most 0.09 eV (2%). Heaped less flat moved by at most 0.11 eV (10% of its mean size), but for one case whose new search missed the lowest heap, by 2.0 eV."], "members": [{"member": "Au", "r²SCAN+rVV10": 2.16, "RPBE": 1.57, "PBEsol": 2.09}, {"member": "Ir", "r²SCAN+rVV10": 4.28, "RPBE": 3.79, "PBEsol": 4.59}, {"member": "Pt", "note": "Its own record lists doubts.", "r²SCAN+rVV10": 3.78, "RPBE": 3.08, "PBEsol": 3.71}, {"member": "Zn", "r²SCAN+rVV10": 1.49, "RPBE": 0.93, "PBEsol": 1.44}], "agreement": {"margin": 0.05, "all methods": {"on_each_member's_sign": {"agree": 4, "disagree": 0}, "on_each_pair's_order": {"agree": 6, "disagree": 0}}, "RPBE against r²SCAN+rVV10": {"on_each_member's_sign": {"agree": 4, "disagree": 0}, "on_each_pair's_order": {"agree": 6, "disagree": 0}, "mean_difference": -0.585, "mean_absolute_difference_as_percent_of_the_mean_size": 20.0, "mean_absolute_difference_in_changes_between_members_as_percent_of_their_mean_size": 6.6}, "PBEsol against r²SCAN+rVV10": {"on_each_member's_sign": {"agree": 4, "disagree": 0}, "on_each_pair's_order": {"agree": 6, "disagree": 0}, "mean_difference": 0.03, "mean_absolute_difference_as_percent_of_the_mean_size": 4.3, "mean_absolute_difference_in_changes_between_members_as_percent_of_their_mean_size": 11.6}}}]}